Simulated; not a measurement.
{"reaction": "MoO2Cl2 + BH3 → MoH(O)(BH2O)Cl2", "what": "Addition in the gas: the B–H bond of BH3 adds across Mo=O, with H going to Mo.", "about": "One reaction of two uncharged molecules in the gas. The first is a precursor for atomic layer or chemical vapour deposition, a fragment of one or the product of its earlier exchanges, and the other a co-reactant, etchant, by-product or radical that it may meet. Such reactions run where doses overlap, and are only analogues of those on a surface. The reaction was listed by rule, so the same pair may react faster in another way, and its molecules may never have been made. Each is taken as a monomer, though some, such as BH3 and many of Al's, dimerise. Formulas show which atoms are joined, and no multiple bonds.", "method": {"program": "PySCF 2.15.1, in Gaussian basis sets with density fitting. Elements beyond Kr have scalar-relativistic core potentials, and lighter ones no relativity.", "search": "The learned potential OrbMol-v2 searched each molecule's shapes, conformers and spins. It sought the path from random guesses with the bonds half made, and by drawing the free molecules together, and followed each saddle down on both sides. Isomers of one complex are taken to interconvert freely.", "structures": "The lowest few forms of each molecule and the lowest path's saddles were relaxed in ωB97X-D3(BJ), in def2-TZVP with def2-SVP on C and H. So were that path's intermediates, and the reactants' complex and the deepest one where the potential binds them by over 34 kJ/mol, in one whole spin. That functional also gave the harmonic vibrations (by finite differences), the dipoles, the Mayer bond orders and the Hirshfeld charges, whose free atoms are spherical, spin-restricted Hartree–Fock ones.", "energies": "Single points on those structures in def2-TZVPD, with no counterpoise correction. ωB97M-V is the main method, and each molecule has the spin that is lowest in it. Open shells are unrestricted, and so is a singlet saddle, pair's complex or molecule with a partly filled d shell, where ωB97X-D3(BJ) finds that lower. Those states were tested for stability only in that functional, from which the others start. The d⁰ molecules of Cr, Ru and Os were tested too, unless a doubt says otherwise, but are taken as open shells only where all four functionals prefer that by 8 kJ/mol or more, since exact exchange favours it. Other singlet molecules are restricted and untested. r²SCAN has no exact exchange, and usually puts barriers too low. Spin–orbit coupling is left out, but for the levels of free O, OH and halogen atoms, which are from separate first-order PBE0 runs in our DFT code.", "CCSD(T)": "On restricted Hartree–Fock orbitals with a frozen core, in def2-TZVPP, plus MP2's change on going to def2-QZVPP. It isn't extrapolated to a complete basis. Transition metals' outer s and p shells, and the d shells of Ga to Br and In to I, are correlated in these valence bases with no counterpoise correction, which overbinds their saddles and complexes (by up to 26 kJ/mol, or 39%, in a few tests in MP2).", "thermal_terms": "Ideal gases at 1 bar, of rigid rotors with unscaled harmonic vibrations, each in one conformer. The entropy of modes under about 100 cm⁻¹ is damped by Grimme's formula. All the methods share these terms.", "rates": "Transition-state theory from the free reactants over each saddle, with Eckart's tunnelling. That is in series with their meeting, as hard spheres 5 Å across, and with the products' parting, by detailed balance with such a meeting (or for a single product, with its falling apart at kT/h). They're forward rates, in the limit of high pressure, with any complex in a steady state. An error of 10 kJ/mol changes one eightfold at 300 °C. The shared entropies' error can be tenfold too, and isn't in the spread."}, "known_errors": ["Against measurements on small molecules, ωB97M-V missed three of our five marks. Its reaction enthalpies are off by 7 kJ/mol on average (8%) in 27 cases with no transition metal, which passed, and by 20 (24%) in 14 with one, which missed. Its 16 rates of abstraction are off threefold on average, which passed. Its 12 other rates are off twentyfold, and their changes between like cases by 106%, which missed. The worst are its only two of transition metals: Ti(NMe2)4 with NH3 is ten million times too slow, for no known reason, and Fe(CO)4 with H2, which changes spin, 20,000 times too fast. Its 20 activation energies are off by 7 kJ/mol (42%), which missed. In that order CCSD(T), which lacks that Ti case, is off by 6%, 16%, elevenfold, eightfold and 21%. Four more cases have no calculated rate. Nearly all the rates are of silanes and germanes, and none is of Mo, W, Ru, Rh or Ir, nor of an exchange between centres, a silylation, an addition to an oxo or a transfer of O.", "In 47 random cases with a rate, most of them small, a separate search from other random starts gave one over ten times higher in 1 (2%), by 300,000 times, and over ten times lower in 2.", "DFT refines only the potential's lowest saddle for a stage, unless that fails. "], "molecules": {"MoO2Cl2": {"spin": "singlet", "charges_e": ["Mo +0.89"], "dipole_D": 1.02, "symmetry_number": 2}, "BH3": {"spin": "singlet", "reacting_bonds": ["B–H 1.20 Å, order 0.98"], "charges_e": ["B +0.18"], "dipole_D": 0.0, "symmetry_number": 6}, "MoH(O)(BH2O)Cl2": {"spin": "singlet", "reacting_bonds": ["Mo–H 1.66 Å, order 0.91", "B–O 1.35 Å, order 1.11"], "charges_e": ["Mo +0.84", "B +0.23"], "dipole_D": 1.39, "symmetry_number": 1}}, "the_parted_bond_in_the_product": "B–H 4.35 Å, order 0.00", "reaction_enthalpy_at_298_K_kJ_mol": {"ωB97M-V": -85.2, "PW6B95-D3(BJ)": -85.8, "PBE0-D3(BJ)": -87.1, "r²SCAN-D4": -79.7, "CCSD(T)": -63.6, "range": "23.5 kJ/mol, 29% of their mean size", "signs": "agree"}, "of_which_zero_point_kJ_mol": 10.6, "reaction_entropy_at_298_K_J_mol_K": -129.3, "ωB97M-V_reaction_free_energy_at_1_bar_kJ_mol": {"100 °C": -36.4, "200 °C": -22.8, "300 °C": -9.3, "400 °C": 4.1}, "paths": [{"whole_spin": "singlet", "tries": 64, "path": "The lowest found. A lower one may exist.", "stages": [{"no_barrier": "On the potential the free reactants can fall together into an intermediate with both the old and the new bonds with no barrier. ωB97X-D3(BJ) single points at 23 places on that approach, from +1 to -85 kJ/mol over those molecules in their lowest spins, show none over 4 kJ/mol, though one between two of them wouldn't show, and that functional and basis tend to bind more than ωB97M-V does."}, {"saddle_between": "an intermediate with both the old and the new bonds and the product, by descents in DFT", "imaginary_mode_cm-1": "183i", "enthalpy_over_the_free_reactants_at_298_K_kJ_mol": {"ωB97M-V": -57.4, "PW6B95-D3(BJ)": -59.1, "PBE0-D3(BJ)": -62.4, "r²SCAN-D4": -57.1, "CCSD(T)": -41.5, "range": "20.9 kJ/mol, 38% of their mean size", "signs": "agree"}, "of_which_zero_point_kJ_mol": 10.2, "entropy_at_298_K_J_mol_K": -143.5, "parting": ["B–H 2.22 Å, order 0.06"], "forming": ["Mo–H 1.69 Å, order 0.88", "B–O 1.38 Å, order 1.06"], "charge_on_the_first_reactants_atoms_e": -0.06, "structure_Å": "Mo 0.00 0.00 0.00; Cl -1.71 0.57 1.40; Cl -1.29 -1.44 -1.18; O 1.07 0.56 -1.41; O 1.07 -0.67 1.05; B 1.01 1.89 -1.79; H 0.24 2.20 -2.65; H 0.03 1.68 0.18; H 1.78 2.65 -1.29"}], "lowest_complexes_found": [{"what": "an intermediate with both the old and the new bonds", "enthalpy_over_the_free_reactants_at_298_K_kJ_mol": {"ωB97M-V": -72.0, "PW6B95-D3(BJ)": -86.4, "PBE0-D3(BJ)": -92.5, "r²SCAN-D4": -89.9, "range": "20.5 kJ/mol, 24% of their mean size", "signs": "agree"}, "entropy_at_298_K_J_mol_K": -145.6, "parting": ["B–H 1.39 Å, order 0.42"], "forming": ["Mo–H 1.82 Å, order 0.52", "B–O 1.47 Å, order 0.83"], "other_bonds_between_the_two": ["Mo–B 2.39 Å, order 0.28"], "charge_on_the_first_reactants_atoms_e": 0.09}]}], "rates": {"°C": [100, 200, 300, 400], "log10_rate_constant_cm3_per_molecule_and_s": {"ωB97M-V": [-9.2, -9.2, -9.2, -9.4], "PW6B95-D3(BJ)": [-9.2, -9.2, -9.2, -9.3], "PBE0-D3(BJ)": [-9.2, -9.2, -9.1, -9.2], "r²SCAN-D4": [-9.2, -9.2, -9.2, -9.4], "CCSD(T)": [-9.2, -9.5, -9.9, -10.3], "range": [0.0, 0.3, 0.8, 1.1]}, "ωB97M-V_log10_chance_per_collision": [0.0, 0.0, -0.1, -0.3], "ωB97M-V_limited_at_300_°C_by": "the reactants' meeting, so this is only a ceiling, and the need to line up can make the real rate far lower", "ωB97M-V_tunnelling_factor_at_the_highest_saddle": [1.0, 1.0, 1.0, 1.0]}, "doubts": ["A single product has to lose its energy in collisions, so at a reactor's low pressure the rate can be far lower, or the product may fall apart in another way.", "Some of these results are doubtful; see the notes after them."], "notes_on_the_results": {"doubts": ["Its highest saddle lies below the free reactants in electronic energy, where transition-state theory overstates the rate."]}, "run_times": ["search over shapes, conformers and spins, with the learned potential OrbMol-v2, 3 runs (4 to 9 atoms): 12 to 38 s each on 4 vCPUs (AMD EPYC).", "ωB97X-D3(BJ) relaxations and vibrations, and single points in four functionals, in PySCF, 3 runs (5 to 9 atoms): 182 to 1,125 s each on 8 vCPUs (AMD EPYC, Intel Xeon).", "ωB97X-D3(BJ) relaxations and vibrations, and single points in four functionals, in PySCF (4 atoms): 14 s on 4 vCPUs (AMD EPYC).", "search for a reaction's path, with the learned potential OrbMol-v2 (9 atoms): 146 s on 16 vCPUs (AMD EPYC).", "ωB97X-D3(BJ) single points along a path, in PySCF (9 atoms): 248 s on 8 vCPUs (AMD EPYC).", "ωB97X-D3(BJ) saddle search and vibrations, and single points in four functionals, in PySCF (9 atoms): 1,024 s on 8 vCPUs (AMD EPYC).", "ωB97X-D3(BJ) relaxation of a complex, its vibrations, and single points in four functionals, in PySCF, 2 runs (9 atoms): 379 to 417 s each on 8 vCPUs (AMD EPYC).", "CCSD(T) in a triple-zeta basis, and MP2 in that and a quadruple-zeta one, in PySCF, 2 runs (9 atoms): 683 to 1,138 s each on 16 vCPUs (AMD EPYC, Intel Xeon).", "CCSD(T) in a triple-zeta basis, and MP2 in that and a quadruple-zeta one, in PySCF (5 atoms): 304 s on 8 vCPUs (AMD EPYC).", "CCSD(T) in a triple-zeta basis, and MP2 in that and a quadruple-zeta one, in PySCF (4 atoms): 5 s on 4 vCPUs (AMD EPYC)."]}